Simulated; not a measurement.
{"series": "The (0001) films of Co (hcp), with Cl on the upper face", "what_changes": "the thickness", "about": "These values are gathered from the members' own records, and the series may have further members that aren't given here. A pair of members is compared in the methods that have both. The methods disagree on it if two put it in opposite orders, each by more than any stated margin, and it's otherwise too close to tell if one is within that margin. Signs are counted likewise. A percentage is null where the mean size is within the margin. Agreement between methods doesn't show that they're right.", "quantities": [{"quantity": "the ballistic conductance per area along [11-20], in 1/(fΩ m²)", "methods_and_checks": ["Plane-wave DFT in VASP, for perfect, free-standing cuts through the crystal, relaxed in PBEsol, and scaled to each other method's lattice. The cover has one atom in every 2 repeats of the bare film, or 9.6 per nm². It's perfectly ordered, so it changes the bands but scatters nothing. Its atoms lie 2.5 Å apart, in rows that are 4.3 Å apart and run at 60° to [11-20] and 30° to [1-100]. Sizes are nominal. The ballistic conductance counts the open channels at 300 K, and isn't a resistivity. It hasn't been checked against measurements."], "members": [{"member": "0.79 nm, of Co8Cl", "note": "A start with moments didn't settle or gave no result, so a lower magnetic state may be missed. Cl atoms this close in their rows probably repel one another, so they bind more weakly than in a sparser cover, and their overlap may be much of the change in conductance.", "PBEsol": 0.917, "r²SCAN": 0.809, "RPBE": 0.869}, {"member": "1.19 nm, of Co12Cl", "note": "Cl atoms this close in their rows probably repel one another, so they bind more weakly than in a sparser cover, and their overlap may be much of the change in conductance. Of the bare film. A start with moments didn't settle or gave no result, so a lower magnetic state may be missed.", "PBEsol": 0.963, "r²SCAN": 0.896, "RPBE": 0.873}], "agreement": {"margin": 0.03, "all methods": {"on_each_member's_sign": {"agree": 2, "disagree": 0}, "on_each_pair's_order": {"agree": 0, "disagree": 0, "too_close_to_tell": 1}}, "r²SCAN against PBEsol": {"on_each_member's_sign": {"agree": 2, "disagree": 0}, "on_each_pair's_order": {"agree": 1, "disagree": 0}, "mean_difference": -0.0875, "mean_absolute_difference_as_percent_of_the_mean_size": 9.3, "mean_absolute_difference_in_changes_between_members_as_percent_of_their_mean_size": 89.1}, "RPBE against PBEsol": {"on_each_member's_sign": {"agree": 2, "disagree": 0}, "on_each_pair's_order": {"agree": 0, "disagree": 0, "too_close_to_tell": 1}, "mean_difference": -0.069, "mean_absolute_difference_as_percent_of_the_mean_size": 7.3, "mean_absolute_difference_in_changes_between_members_as_percent_of_their_mean_size": 91.3}}}, {"quantity": "the ballistic conductance per area along [1-100], in 1/(fΩ m²)", "methods_and_checks": ["Plane-wave DFT in VASP, for perfect, free-standing cuts through the crystal, relaxed in PBEsol, and scaled to each other method's lattice. The cover has one atom in every 2 repeats of the bare film, or 9.6 per nm². It's perfectly ordered, so it changes the bands but scatters nothing. Its atoms lie 2.5 Å apart, in rows that are 4.3 Å apart and run at 60° to [11-20] and 30° to [1-100]. Sizes are nominal. The ballistic conductance counts the open channels at 300 K, and isn't a resistivity. It hasn't been checked against measurements."], "members": [{"member": "0.79 nm, of Co8Cl", "note": "A start with moments didn't settle or gave no result, so a lower magnetic state may be missed. Cl atoms this close in their rows probably repel one another, so they bind more weakly than in a sparser cover, and their overlap may be much of the change in conductance.", "PBEsol": 1.12, "r²SCAN": 0.989, "RPBE": 1.06}, {"member": "1.19 nm, of Co12Cl", "note": "Cl atoms this close in their rows probably repel one another, so they bind more weakly than in a sparser cover, and their overlap may be much of the change in conductance. Of the bare film. A start with moments didn't settle or gave no result, so a lower magnetic state may be missed.", "PBEsol": 1.08, "r²SCAN": 1.01, "RPBE": 1.0}], "agreement": {"margin": 0.03, "all methods": {"on_each_member's_sign": {"agree": 2, "disagree": 0}, "on_each_pair's_order": {"agree": 0, "disagree": 0, "too_close_to_tell": 1}}, "r²SCAN against PBEsol": {"on_each_member's_sign": {"agree": 2, "disagree": 0}, "on_each_pair's_order": {"agree": 0, "disagree": 0, "too_close_to_tell": 1}, "mean_difference": -0.101, "mean_absolute_difference_as_percent_of_the_mean_size": 9.1, "mean_absolute_difference_in_changes_between_members_as_percent_of_their_mean_size": 152.5}, "RPBE against PBEsol": {"on_each_member's_sign": {"agree": 2, "disagree": 0}, "on_each_pair's_order": {"agree": 1, "disagree": 0}, "mean_difference": -0.07, "mean_absolute_difference_as_percent_of_the_mean_size": 6.4, "mean_absolute_difference_in_changes_between_members_as_percent_of_their_mean_size": 50.0}}}, {"quantity": "the adsorption energy over half a molecule, in eV", "methods_and_checks": ["Plane-wave DFT in VASP, for perfect, free-standing cuts through the crystal, relaxed in PBEsol, and scaled to each other method's lattice. The cover has one atom in every 2 repeats of the bare film, or 9.6 per nm². It's perfectly ordered, so it changes the bands but scatters nothing. Its atoms lie 2.5 Å apart, in rows that are 4.3 Å apart and run at 60° to [11-20] and 30° to [1-100]. Sizes are nominal. The ballistic conductance counts the open channels at 300 K, and isn't a resistivity. It hasn't been checked against measurements."], "members": [{"member": "0.79 nm, of Co8Cl", "note": "A start with moments didn't settle or gave no result, so a lower magnetic state may be missed. Cl atoms this close in their rows probably repel one another, so they bind more weakly than in a sparser cover, and their overlap may be much of the change in conductance.", "PBEsol": -1.15, "r²SCAN": -1.1, "RPBE": -0.66}, {"member": "1.19 nm, of Co12Cl", "note": "Cl atoms this close in their rows probably repel one another, so they bind more weakly than in a sparser cover, and their overlap may be much of the change in conductance. Of the bare film. A start with moments didn't settle or gave no result, so a lower magnetic state may be missed.", "PBEsol": -1.15, "r²SCAN": -1.0, "RPBE": -0.67}], "agreement": {"margin": 0.03, "all methods": {"on_each_member's_sign": {"agree": 2, "disagree": 0}, "on_each_pair's_order": {"agree": 0, "disagree": 0, "too_close_to_tell": 1}}, "r²SCAN against PBEsol": {"on_each_member's_sign": {"agree": 2, "disagree": 0}, "on_each_pair's_order": {"agree": 0, "disagree": 0, "too_close_to_tell": 1}, "mean_difference": 0.1, "mean_absolute_difference_as_percent_of_the_mean_size": 8.7, "mean_absolute_difference_in_changes_between_members_as_percent_of_their_mean_size": null}, "RPBE against PBEsol": {"on_each_member's_sign": {"agree": 2, "disagree": 0}, "on_each_pair's_order": {"agree": 0, "disagree": 0, "too_close_to_tell": 1}, "mean_difference": 0.485, "mean_absolute_difference_as_percent_of_the_mean_size": 42.2, "mean_absolute_difference_in_changes_between_members_as_percent_of_their_mean_size": null}}}]}